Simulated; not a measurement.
{"material": "I4₁md NbP(001) on Pnnm FeSe₂(010)", "family": "metals on semiconductors and insulators", "design": {"substrate": "FeSe2", "film": "NbP", "fit": 1}, "method": "One abrupt interface between two stoichiometric slabs in vacuum, at 0 K, with the film strained to the substrate. The bulk runs that line the slabs up are on that build too, but HSE06's edges are from an earlier one, and keep the places that they have there against the middle of r²SCAN+rVV10's gap. Indices are on the axes of each space group's standard setting. Each crystal was relaxed beforehand in r²SCAN+rVV10 in VASP. The learned potential PET-MAD ranked its faces and endings, and with D3 chose the arrangement, and but for magnetic metals and some other magnets set the film's thinning and inner displacements and each slab's far face, which DFT holds as they are. On earlier builds of our DFT code (PAW, 480 eV, dipole correction), r²SCAN+rVV10 first relaxed up to 6 Å on each side of the interface, and the same atoms of each slab alone, for up to three pairs of endings. The reported pair is the one that then had the highest work of separation less the cost of its two cuts, which is the potential's less what the bare slabs gain in DFT. The (001) of NbP is cut with its metal outermost. Wherever its bare slab's outer plane isn't yet wholly of P, the method starts that slab again with its outer bilayer slid and turned over, so that each Nb lies over an atom of P in the next bilayer, and each P over one of Nb. The film is then joined to the substrate again. PET-MAD, with D3, tries 48 placings of the two relaxed slabs as rigid bodies, and r²SCAN+rVV10 relaxes the best. That cell ends 0.48 J/m² above the first, so the first is reported. In the reported joined cell, NbP's outer plane is still wholly of Nb. The other bare slab is the search's own, and may not be its lowest. Band edges are those of the unstrained bulk crystals in HSE06, plus any spin–orbit shift, lined up by the atoms' potentials in each slab's middle, and followed to the interface along any field there. The spin–orbit shifts of FeSe₂ are from r²SCAN in VASP.", "check_against_measurements": {"summary": "The barriers were compared with published measurements on 249 pairs, whatever face was measured and with a pair's two barriers related by its measured gap, and were 0.45 eV off for electrons and 0.53 for holes (root mean square), with the largest misses on wide gaps. Their differences between two substrates under one metal beat predicting none, though for electrons only narrowly without the gaps of over 5 eV, but those between two metals on one substrate didn't: they were 0.44 eV off against 0.38, though 70% of those measured at 0.2 eV or more had the right sign. The works were compared with those of 62 pairs, mostly from liquid drops on ceramics or glass and then raised by 28% (the median by which the solid metals' calculated surface energies exceed their liquids' measured surface tensions), and were 0.76 J/m² too high on average, most of all on nitrides, SiC and diamond, and their differences were worse than predicting none (1.04 against 0.54 J/m²). The dipole is unchecked. Where two metals' barriers were calculated to differ by 0.65 eV or more, the measured difference was typically a third of that, so a ranking of metals is the calculation's, and may not hold in real contacts. The 25 electron barriers that were calculated at 0.6 eV or less, with 1.5 eV or more for holes, were 0.5 eV too low on average. About a fifth of the library was added after this comparison: most of its magnets, ordered alloys and semimetals, every crystal of over 24 atoms, and those with Pr, Nd or a noble gas. Eleven electron barriers with those metals, seven of them Cr's, were then 0.77 eV off, or 0.43 without Cr on BN, which was 2.2 eV too low. Three more were stopped unfinished.", "properties": {"electron barrier": {"bar": "missed, with an error in a change of substrate of 0.63 eV, against a bar of 0.40 and 1.31 for predicting no change", "least_change_taken_as_resolved": "0.65 eV"}, "hole barrier": {"bar": "missed, with an error in a change of substrate of 0.80 eV, against a bar of 0.40 and 1.71 for predicting no change", "least_change_taken_as_resolved": "0.8 eV"}}, "failed": {"a barrier's change between two metals on one substrate": "an error of 0.44 eV, against a bar of 0.40 and 0.38 for predicting no change", "work of separation": "an error in a change of 1.04 J/m², against a bar of 0.45 and 0.54 for predicting no change"}}, "known_limit": "Against measurements of liquid metals on crystals with a gap, this method's works of separation did worse than predicting no change. They are those of ideal, clean faces, and can be many times the measured ones, above all on diamond, SiC and nitrides.", "warnings": ["Nothing tests how far the two crystals would react in time, or whether this interface could be grown. Other faces, endings or oxygen contents can give very different values."], "caution": "Some of these results are doubtful; see the notes after them.", "substrate": {"formula": "FeSe2", "space_group": "Pnnm", "lattice_lengths_A": [4.77, 5.745, 3.572], "face": "(010)", "cells_in_the_ending": 1, "outer_planes_before_relaxing": "Se, Fe at 0.8 Å, Se at 1.5 Å, Se at 2.9 Å", "on_the_relaxed_bare_face": "each element's outermost atom lies at a depth of 0.0 Å for Se and 0.9 Å for Fe", "hse06_gap_eV": 1.55, "r2scan_rvv10_gap_without_spin_orbit_coupling_eV": 0.79, "spin_orbit_coupling_included": true, "bare_ionisation_energy_eV": 5.52, "bare_electron_affinity_eV": 3.97}, "film": {"formula": "NbP", "space_group": "I4_1md", "lattice_lengths_A": [3.334, 3.334, 11.399], "face": "(001)", "cells_in_the_ending": 1, "outer_planes_before_relaxing": "Nb, P at 0.9 Å, Nb at 2.8 Å", "on_the_relaxed_bare_face": "each element's outermost atom lies at a depth of 0.0 Å for P and 0.9 Å for Nb", "note": "The lattice lengths are the unstrained crystal's, and the bare levels the strained film's.", "bare_work_function_eV": 4.58}, "fit": "6 cells of NbP(001) on 4 of FeSe₂(010), with [1-10] along [100], in 68.2 Å² and 156 atoms; the film is strained by +1.2% and +1.0% in the plane and −0.9% along its normal", "values": {"electron_barrier_eV": 0.91, "hole_barrier_eV": 0.64, "work_of_separation_J_per_m2": 1.21, "shortest_distance_across_A": 2.42, "interface_dipole_eV": -0.3}, "standard_errors": {}, "definitions": {"electron_barrier_eV": "The substrate's conduction edge less the Fermi level.", "hole_barrier_eV": "The Fermi level less the substrate's valence edge.", "work_of_separation_J_per_m2": "The energy to part the interface into two relaxed slabs, with the film still strained.", "shortest_distance_across_A": "The shortest distance between an atom of the substrate and one of the film.", "interface_dipole_eV": "How far joining raises the film's levels against the substrate's, from where a common vacuum level puts them."}, "search": ["the learned potential PET-MAD, with D3's dispersion, relaxed 32 placings, and has a work of separation of 2.54 J/m² for this one, against its own bare slabs", "FeSe₂ ends, before relaxing and in one cell of its face, in Se, Fe at 0.8 Å, Se at 1.5 Å, Se at 2.9 Å", "NbP ends, before relaxing and in one cell of its face, in Nb, P at 0.9 Å, Nb at 2.8 Å"], "other_endings": [], "bonding": "shortest distance across 2.42 Å (Nb–Se, the film's atom first); contacts within 1.17 times their covalent radii and 0.7 Å of both atoms' shortest: Nb–Se 11.7 per nm² at 2.42–3.15 Å, Nb–Fe 5.9 per nm² at 2.83–3.33 Å", "structure": {"cell_A": [[0.0, 4.77, 0.0], [-14.287, 0.0, 0.0], [0.0, 0.0, 50.4]], "symbols": "Se Fe Se Se Fe Se Se Fe Se Se Fe Se Se Fe Se Se Fe Se Se Fe Se Se Fe Se Se Fe Se Se Fe Se Se Fe Se Se Fe Se Se Fe Se Se Fe Se Se Fe Se Se Fe Se Se Fe Se Se Fe Se Se Fe Se Se Fe Se Se Fe Se Se Fe Se Se Fe Se Se Fe Se Se Fe Se Se Fe Se Se Fe Se Se Fe Se Se Fe Se Se Fe Se Se Fe Se Se Fe Se P Nb P Nb P Nb P Nb P Nb P Nb P Nb P Nb P Nb P Nb P Nb P Nb P Nb P Nb P Nb P Nb P Nb P Nb P Nb P Nb P Nb P Nb P Nb P Nb P Nb P Nb P Nb P Nb P Nb P Nb", "substrate_atoms": 96, "positions_from_the_learned_potential_A": [[-10.72, 3.74, 7.28], [-8.93, 2.48, 8.18], [-10.72, 1.02, 8.76], [-8.93, 3.42, 10.19], [-10.72, 4.76, 10.94], [-8.93, 1.37, 11.69], [-10.71, 3.75, 13.06], [-8.93, 2.39, 13.81], [-10.71, 1.02, 14.56], [-8.93, 3.4, 15.93], [-10.71, 0.0, 16.68], [-8.93, 1.37, 17.43], [-10.71, 3.75, 18.8], [-8.93, 2.39, 19.55], [-10.71, 1.02, 20.3], [-8.93, 3.4, 21.68], [-10.71, 0.0, 22.43], [-8.93, 1.37, 23.18], [-10.7, 3.75, 24.53], [-8.9, 2.39, 25.32], [-10.7, 1.02, 26.02], [-8.87, 3.46, 27.44], [-10.73, 4.75, 28.04], [-9.06, 1.35, 28.98], [-7.14, 3.74, 7.28], [-5.36, 2.48, 8.18], [-7.14, 1.02, 8.76], [-5.36, 3.42, 10.19], [-7.14, 4.76, 10.94], [-5.36, 1.37, 11.69], [-7.14, 3.75, 13.06], [-5.36, 2.39, 13.81], [-7.14, 1.02, 14.56], [-5.36, 3.4, 15.93], [-7.14, 0.0, 16.68], [-5.36, 1.37, 17.43], [-7.14, 3.75, 18.8], [-5.36, 2.39, 19.55], [-7.14, 1.02, 20.3], [-5.36, 3.4, 21.68], [-7.14, 0.0, 22.43], [-5.36, 1.37, 23.18], [-7.13, 3.76, 24.56], [-5.36, 2.4, 25.32], [-7.13, 1.03, 26.1], [-5.35, 3.45, 27.46], [-7.11, 0.03, 28.22], [-5.34, 1.33, 28.98], [-3.57, 3.74, 7.28], [-1.79, 2.48, 8.18], [-3.57, 1.02, 8.76], [-1.79, 3.42, 10.19], [-3.57, 4.76, 10.94], [-1.79, 1.37, 11.69], [-3.57, 3.75, 13.06], [-1.79, 2.39, 13.81], [-3.57, 1.02, 14.56], [-1.79, 3.4, 15.93], [-3.57, 0.0, 16.68], [-1.79, 1.37, 17.43], [-3.57, 3.75, 18.8], [-1.79, 2.39, 19.55], [-3.57, 1.02, 20.3], [-1.79, 3.4, 21.68], [-3.57, 0.0, 22.43], [-1.79, 1.37, 23.18], [-3.58, 3.76, 24.55], [-1.81, 2.39, 25.31], [-3.58, 1.03, 26.08], [-1.83, 3.46, 27.41], [-3.58, 0.04, 28.2], [-1.65, 1.34, 28.94], [-0.0, 3.74, 7.28], [-12.5, 2.48, 8.18], [-0.0, 1.02, 8.76], [-12.5, 3.42, 10.19], [-0.0, 4.76, 10.94], [-12.5, 1.37, 11.69], [0.0, 3.75, 13.06], [-12.5, 2.39, 13.81], [0.0, 1.02, 14.56], [-12.5, 3.4, 15.93], [0.0, 0.0, 16.68], [-12.5, 1.37, 17.43], [0.0, 3.75, 18.8], [-12.5, 2.39, 19.55], [0.0, 1.02, 20.3], [-12.5, 3.4, 21.68], [0.0, 0.0, 22.43], [-12.5, 1.37, 23.18], [-0.01, 3.74, 24.52], [-12.5, 2.38, 25.27], [-0.01, 1.02, 26.0], [-12.5, 3.42, 27.36], [-14.28, 4.75, 28.01], [-12.52, 1.25, 28.8], [-5.36, 0.46, 43.12], [-5.36, 2.85, 42.26], [-4.17, 4.04, 40.33], [-4.17, 1.65, 39.38], [-5.37, 2.84, 37.5], [-5.37, 0.46, 36.57], [-6.56, 4.06, 34.68], [-6.57, 1.69, 33.77], [-5.36, 0.53, 31.93], [-5.4, 2.92, 31.01], [-10.13, 0.46, 43.12], [-10.12, 2.85, 42.26], [-8.94, 4.04, 40.33], [-8.94, 1.65, 39.38], [-10.13, 2.84, 37.5], [-10.13, 0.46, 36.57], [-11.32, 4.03, 34.68], [-11.32, 1.64, 33.76], [-10.09, 0.45, 31.88], [-10.12, 2.81, 31.04], [-7.75, 2.85, 43.12], [-7.74, 0.46, 42.26], [-6.56, 1.65, 40.33], [-6.56, 4.04, 39.38], [-7.75, 0.46, 37.5], [-7.75, 2.84, 36.57], [-8.94, 1.64, 34.69], [-8.93, 4.02, 33.76], [-7.75, 2.86, 31.84], [-7.7, 0.46, 31.01], [-0.6, 0.46, 43.12], [-0.6, 2.85, 42.26], [-13.7, 4.04, 40.33], [-13.7, 1.65, 39.38], [-0.6, 2.84, 37.5], [-0.6, 0.46, 36.57], [-1.8, 4.04, 34.68], [-1.81, 1.66, 33.73], [-0.64, 0.4, 31.85], [-0.64, 2.78, 31.01], [-12.51, 2.85, 43.12], [-12.51, 0.46, 42.26], [-11.32, 1.65, 40.33], [-11.32, 4.04, 39.38], [-12.51, 0.46, 37.5], [-12.51, 2.84, 36.57], [-13.71, 1.64, 34.68], [-13.71, 4.02, 33.77], [-12.54, 2.78, 31.86], [-12.48, 0.39, 31.12], [-2.98, 2.85, 43.12], [-2.98, 0.46, 42.26], [-1.79, 1.65, 40.33], [-1.79, 4.04, 39.38], [-2.98, 0.46, 37.5], [-2.99, 2.84, 36.57], [-4.18, 1.65, 34.69], [-4.17, 4.04, 33.76], [-3.0, 2.87, 31.81], [-3.05, 0.48, 30.96]], "relaxed_positions_A": [[-10.72, 3.74, 7.28], [-8.93, 2.48, 8.18], [-10.72, 1.02, 8.76], [-8.93, 3.42, 10.19], [-10.72, 4.76, 10.94], [-8.93, 1.37, 11.69], [-10.71, 3.75, 13.06], [-8.93, 2.39, 13.81], [-10.71, 1.02, 14.56], [-8.93, 3.4, 15.93], [-10.71, 0.0, 16.68], [-8.93, 1.37, 17.43], [-10.71, 3.75, 18.8], [-8.93, 2.39, 19.55], [-10.71, 1.02, 20.3], [-8.93, 3.4, 21.68], [-10.71, 0.0, 22.43], [-8.93, 1.37, 23.18], [-10.7, 3.74, 24.53], [-8.92, 2.38, 25.31], [-10.7, 1.01, 26.01], [-8.9, 3.43, 27.46], [-10.74, 4.72, 28.08], [-9.04, 1.28, 28.9], [-7.14, 3.74, 7.28], [-5.36, 2.48, 8.18], [-7.14, 1.02, 8.76], [-5.36, 3.42, 10.19], [-7.14, 4.76, 10.94], [-5.36, 1.37, 11.69], [-7.14, 3.75, 13.06], [-5.36, 2.39, 13.81], [-7.14, 1.02, 14.56], [-5.36, 3.4, 15.93], [-7.14, 0.0, 16.68], [-5.36, 1.37, 17.43], [-7.14, 3.75, 18.8], [-5.36, 2.39, 19.55], [-7.14, 1.02, 20.3], [-5.36, 3.4, 21.68], [-7.14, 0.0, 22.43], [-5.36, 1.37, 23.18], [-7.14, 3.76, 24.56], [-5.35, 2.39, 25.32], [-7.14, 1.03, 26.08], [-5.34, 3.43, 27.45], [-7.11, -0.01, 28.18], [-5.34, 1.29, 29.0], [-3.57, 3.74, 7.28], [-1.79, 2.48, 8.18], [-3.57, 1.02, 8.76], [-1.79, 3.42, 10.19], [-3.57, 4.76, 10.94], [-1.79, 1.37, 11.69], [-3.57, 3.75, 13.06], [-1.79, 2.39, 13.81], [-3.57, 1.02, 14.56], [-1.79, 3.4, 15.93], [-3.57, 0.0, 16.68], [-1.79, 1.37, 17.43], [-3.57, 3.75, 18.8], [-1.79, 2.39, 19.55], [-3.57, 1.02, 20.3], [-1.79, 3.4, 21.68], [-3.57, 0.0, 22.43], [-1.79, 1.37, 23.18], [-3.57, 3.76, 24.56], [-1.79, 2.38, 25.31], [-3.57, 1.03, 26.07], [-1.79, 3.43, 27.43], [-3.55, -0.01, 28.18], [-1.64, 1.29, 28.91], [-0.0, 3.74, 7.28], [-12.5, 2.48, 8.18], [-0.0, 1.02, 8.76], [-12.5, 3.42, 10.19], [-0.0, 4.76, 10.94], [-12.5, 1.37, 11.69], [0.0, 3.75, 13.06], [-12.5, 2.39, 13.81], [0.0, 1.02, 14.56], [-12.5, 3.4, 15.93], [0.0, 0.0, 16.68], [-12.5, 1.37, 17.43], [0.0, 3.75, 18.8], [-12.5, 2.39, 19.55], [0.0, 1.02, 20.3], [-12.5, 3.4, 21.68], [0.0, 0.0, 22.43], [-12.5, 1.37, 23.18], [-0.0, 3.74, 24.53], [-12.5, 2.38, 25.27], [0.0, 1.01, 26.01], [-12.5, 3.43, 27.36], [-14.25, 4.73, 28.09], [-12.48, 1.31, 28.69], [-5.4, 0.6, 43.07], [-5.4, 2.98, 42.22], [-4.21, 4.17, 40.28], [-4.21, 1.79, 39.34], [-5.4, 2.98, 37.45], [-5.4, 0.6, 36.53], [-6.6, 4.2, 34.64], [-6.6, 1.83, 33.73], [-5.38, 0.73, 31.9], [-5.4, 3.15, 30.86], [-10.16, 0.6, 43.07], [-10.16, 2.98, 42.22], [-8.97, 4.17, 40.28], [-8.97, 1.79, 39.34], [-10.17, 2.98, 37.45], [-10.17, 0.6, 36.53], [-11.36, 4.15, 34.63], [-11.35, 1.77, 33.69], [-10.13, 0.59, 31.8], [-10.14, 3.01, 30.87], [-7.78, 2.98, 43.07], [-7.78, 0.6, 42.22], [-6.59, 1.79, 40.28], [-6.59, 4.17, 39.34], [-7.78, 0.6, 37.45], [-7.79, 2.98, 36.53], [-8.98, 1.79, 34.64], [-8.97, 4.18, 33.71], [-7.78, 3.02, 31.8], [-7.71, 0.6, 30.97], [-0.64, 0.6, 43.07], [-0.64, 2.98, 42.22], [-13.74, 4.17, 40.28], [-13.74, 1.79, 39.34], [-0.64, 2.98, 37.45], [-0.64, 0.6, 36.53], [-1.83, 4.17, 34.63], [-1.84, 1.79, 33.67], [-0.64, 0.58, 31.79], [-0.63, 3.02, 30.83], [-12.55, 2.98, 43.07], [-12.54, 0.6, 42.22], [-11.35, 1.79, 40.28], [-11.35, 4.17, 39.34], [-12.55, 0.6, 37.45], [-12.55, 2.98, 36.53], [-13.74, 1.76, 34.63], [-13.74, 4.14, 33.69], [-12.55, 2.85, 31.76], [-12.53, 0.43, 30.94], [-3.02, 2.98, 43.07], [-3.02, 0.6, 42.22], [-1.83, 1.79, 40.28], [-1.83, 4.17, 39.34], [-3.02, 0.6, 37.45], [-3.02, 2.98, 36.53], [-4.21, 1.8, 34.64], [-4.21, 4.18, 33.71], [-3.02, 3.04, 31.78], [-3.11, 0.61, 30.91]], "largest_force_eV_per_A": 0.063}, "notes_on_the_results": {"warnings": ["Alone, the slab of FeSe₂ has states deep in its gap, as a face that isn't fully reconstructed does. Its bare levels, the dipole and the work may therefore be far from a real surface's, and so may the line-up where the crystals hardly bond.", "Alone, the slab of NbP has rearranged, moving an atom of Nb by 2.0 Å. Its bare levels are that slab's, and the work is measured against it.", "The new slab is one more start, and not a search of the face's reconstructions, and the second joined cell is one more placing. A lower joined cell would have a higher work, and could have another line-up and dipole. The comparison with measurements had each search's own bare slabs and joined cell, so it doesn't test a work that is found this way.", "The comparison with measurements had no search of the whole zone, and took every spin–orbit shift from r²SCAN, so it doesn't test how the edges of FeSe₂ are found here."]}, "run_times": ["structure search with the learned potential PET-MAD and D3 (156 atoms): 234 s on 16 vCPUs (AMD EPYC).", "r²SCAN+rVV10 potentials and edges of a bulk crystal in our DFT code (6 atoms): 6 s on 16 vCPUs (AMD EPYC).", "HSE06 band edges of a bulk crystal in our DFT code (6 atoms): 12 s on 16 vCPUs (AMD EPYC).", "r²SCAN+rVV10 relaxation of a slab in our DFT code, 3 runs (60 to 156 atoms): 223 to 2,125 s each on 16 vCPUs (Intel Xeon).", "r²SCAN+rVV10 single point of a slab in our DFT code, 3 runs (60 to 156 atoms): 58 to 519 s each on 16 vCPUs (Intel Xeon).", "r²SCAN+rVV10 single point of a slab in our DFT code, 3 runs (96 to 156 atoms): 136 to 447 s each on 16 vCPUs (AMD EPYC, Intel Xeon).", "r²SCAN+rVV10 single point of a slab in our DFT code, 2 runs (60 atoms): 53 to 65 s each on 8 vCPUs (AMD EPYC).", "potentials and band edges of a bulk crystal in our DFT code, in r²SCAN+rVV10 (6 atoms): 5 s on 16 vCPUs (AMD EPYC).", "r²SCAN+rVV10 relaxation of a slab in our DFT code (60 atoms): 101 s on 16 vCPUs (AMD EPYC).", "search of a film's placings with the learned potential PET-MAD and D3 (156 atoms): 105 s on 16 vCPUs (AMD EPYC).", "r²SCAN+rVV10 relaxation of a slab in our DFT code (156 atoms): 1,240 s on 32 vCPUs (Intel Xeon).", "HSE06 band edges of FeSe₂, at listed points and over the zone, in our DFT code (6 atoms): 11 s on 16 vCPUs (AMD EPYC)."]}